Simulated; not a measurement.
{"property": "local vibrational modes of a defect", "host": "4H-SiC", "formula": "SiC", "defect": "O on a site of C paired with S on a site of C", "symbol": "O_C–S_C", "charge": "0", "space_group_of_the_host": "P6_3mc", "series": ["Local modes of O on a site of C paired with another defect, in 4H-SiC", "Local modes of O_C–S_C in 4H-SiC, by charge", "Local modes of O_C–S_C(0) across hosts"], "method": "Every value is calculated by DFT, and not measured, in the plane-wave PAW program VASP 6.6.1, and is in the meta-GGA r²SCAN unless it's under another method's name. The cell has 96 sites, on the lattice of r²SCAN in our DFT code, with one mean-value k-point, a cutoff of 500 eV and the PAW files C_GW_new, O_GW_new, S_GW and Si. Each run began with a rough one in PBEsol. The form and spin that it starts from were the lowest at this charge in HSE06, in a search of many sites, shapes and spins in our DFT code, on an earlier build, in which this charge is stable for some Fermi levels. That leaves out states whose carrier spreads into the host's bands. Such a search misses a lower form in about 4% of cases. r²SCAN relaxed that start, and moved the light atom (O#1) by ±0.02 Å along three axes. The other force constants began as the perfect supercell's in r²SCAN, with guessed springs for new bonds. Those that a local mode needs were then calculated, by further moves along it, until at least 95% of it lay along calculated moves. That analysis is by our own code. To compare methods, the screened hybrid HSE06 and the GGAs PBEsol and RPBE were each set to relax the defect in that cell, and to move it there along the highest of those modes, up to three (only the highest of a degenerate set), allowing for a small change in their shape. All keep that one lattice. Each method's own would change its values. There is no dispersion term, spin–orbit coupling, temperature or zero-point expansion of the lattice.", "lab_check": "For modes of heavier atoms, r²SCAN passed a check against 45 measured lines in semiconductors, with none in an oxide. It found no mode for one. Its harmonic values of the rest were 2.0% off on average and 9% at worst, and its changes between defects in one host were 8% off, with the right sign in 269 of the 270 that were over 3%. HSE06 was about 2% off, and PBEsol and RPBE 3 to 4% too low. Over both H and heavier atoms, 45 isotope shifts were 4.6% off. Most of the measured lines were read in abstracts, reviews and tables, and no mode in a gap of the host's bands was among them.", "known_error": "In 95 defects in oxides, nitrides and other crystals with wide gaps, a cell of about twice this size changed local modes by 0.5% on average and 2.6% at most, but for one that relaxed otherwise. A 2×2×2 k-mesh changed those of about 120 defects by 0.2% on average and 3% at most. Harder PAW files at 950 eV changed 115 defects' modes by 0.5% on average and 7% at most. Moving every atom changed three defects' by at most 0.2%. A mode near a band's edge can count as local in one cell and not in another, and one can be missed if it's weakly localised, above all in a gap, or if it lies mostly on a displaced neighbour. Under 1,000 cm⁻¹ HSE06's values, which come from its forces, are now and then rough. ", "definitions": "A local mode here lies outside the perfect crystal's phonon bands (over 1% above their top, or in a gap and 2.5% clear of them), and has at least 30% of its kinetic energy on the light atoms and their neighbours. The defect's other atoms may have modes of their own, which are given apart, and only where they were calculated and lie over 2% above the bands. The point group is that of the atoms within about 3 Å of the defect, to 0.05 Å. Modes that it makes degenerate are given as one, at their mean, since the cell's shape and its k-points can split them, and can lower the point group too. Wavenumbers are harmonic unless they're called anharmonic, and are for each element's commonest isotope. Whether a mode shows in infrared absorption or Raman scattering isn't calculated. A light atom's force constants and own wavenumbers are with every other atom held, along its three principal axes, and aren't lines of a spectrum. Its quartiles are those of the wavenumbers among which its kinetic energy along that axis is shared once all atoms move. Inside the host's bands these are rough, since they rest mostly on the perfect crystal's force constants, and are no sharp lines. A small v is a vacancy.", "notes": ["In the search r²SCAN preferred a somewhat different structure, so in r²SCAN this one may be metastable.", "PBEsol has no values, as by our test it relaxed to another structure, or put the unpaired electrons elsewhere.", "RPBE has no values, as by our test it relaxed to another structure, or put the unpaired electrons elsewhere."], "structure_in_r²SCAN": {"shape": "One O lies 0.95 Å from a 4-fold site of C, with 2 Si at 1.63 to 1.67 Å. One S lies on a 4-fold site of C, with 4 Si at 2.12 to 2.57 Å and 1 O at 2.44 Å. Those two atoms are 2.44 Å apart. Of the host's other atoms, these have drawn together: Si–Si from 3.08 to 2.34 Å.", "point_group": "C1", "atoms_Å": {"O#1": "0.000 0.000 0.000", "Si#2": "-0.932 -0.829 1.042", "Si#3": "1.304 -0.181 -1.035", "S#4": "-0.697 1.025 -2.107", "C#5": "-2.418 0.136 0.499"}, "largest_force_left_eV/Å": 0.006}, "electrons_in_r²SCAN": {"net_spin_μB": 0, "least_gap_within_one_spin_at_the_k_point_eV": 1.11, "energies_of_other_net_spins_above_it_unrelaxed_eV": {"2 μB": 1.09}}, "top_of_the_host's_phonon_bands_in_r²SCAN": "956 cm⁻¹, from the force constants of a perfect cell of 160 sites. Those lack the long-range field of the longest longitudinal optical waves, which may lie higher, or in a gap. Without that field a gap among the optical bands can also close, and a mode in it then isn't listed.", "local_modes": [{"r²SCAN_wavenumber_cm⁻¹": 1025, "degeneracy": 1, "lies": "7% above the host's phonon bands", "motion": "O#1 moves to and fro between Si#2 and Si#3, lengthening one distance as it shortens the other: an asymmetric stretch.", "shares_of_its_kinetic_energy": {"O#1": 0.66, "Si#2": 0.11, "C#5": 0.11, "Si#3": 0.07}, "moves_for_a_longest_of_1": {"O#1": "0.76 0.23 -0.61", "Si#2": "-0.14 -0.17 0.22", "Si#3": "-0.18 0.03 0.15", "C#5": "-0.46 -0.01 0.06"}, "changes_of_bonds_with_those_moves": {"O#1–Si#2": 1.24, "O#1–Si#3": -1.18}, "direction_of_O#1's_move": "52° from the c axis", "isotopes_in_r²SCAN": [{"change": "¹⁸O in place of ¹⁶O at O#1", "wavenumber_cm⁻¹": 988, "shift_cm⁻¹": -36.3}], "by_method_cm⁻¹": {"r²SCAN": 1025, "HSE06": 1036}, "methods'_range_as_%_of_their_mean": 1.1}], "light_atoms_in_r²SCAN": [{"atom": "O#1", "neighbours_Å": {"Si#2": 1.625, "Si#3": 1.675}, "angle_between_them_°": 142, "principal_axes": [{"axis": "-0.75 -0.22 0.62", "force_constant_eV/Å²": 47.3, "own_wavenumber_cm⁻¹": 897, "quartiles_cm⁻¹": [840, 1020, 1020]}, {"axis": "-0.55 0.74 -0.40", "force_constant_eV/Å²": 9.72, "own_wavenumber_cm⁻¹": 407, "quartiles_cm⁻¹": [230, 350, 450]}, {"axis": "0.37 0.64 0.68", "force_constant_eV/Å²": 4.29, "own_wavenumber_cm⁻¹": 270, "quartiles_cm⁻¹": [180, 210, 290]}]}], "bonds_by_method_Å": {"mean from O#1 to Si#2 and Si#3": {"r²SCAN": 1.65, "HSE06": 1.647}}, "host_crystal": {"primitive_cell_Å": ["3.0779 0.0000 0.0000", "-1.5390 2.6655 0.0000", "0.0000 0.0000 10.0772"], "supercell_matrices": {"96 sites": [[4, 2, 0], [-2, 2, 0], [1, 2, 1]]}}, "run_times": ["r²SCAN relaxation, force constants and local modes, in VASP, in the small cell (96 atoms): 1,689 s on 16 vCPUs (Intel Xeon).", "HSE06 relaxation and displacements, in VASP, in the small cell (96 atoms): 771 s on 32 vCPUs (Intel Xeon).", "PBEsol relaxation and displacements, in VASP, in the small cell (96 atoms): 1,353 s on 16 vCPUs (AMD EPYC).", "RPBE relaxation and displacements, in VASP, in the small cell (96 atoms): 613 s on 16 vCPUs (AMD EPYC).", "r²SCAN single point at another spin, in VASP, in the small cell (96 atoms): 125 s on 16 vCPUs (Intel Xeon)."]}